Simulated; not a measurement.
{"formula": "RaCu2O2", "space_group": "I4_1/amd", "property": "Bader charges", "method": {"name": "r²SCAN, with Bader's analysis of the density", "program": "our DFT code", "known_error": "In our tests on over 100 crystals, our DFT code's and VASP's mean charges of an element differed by 0.01 e in the median, and by about 0.3 e at most, in perchlorates, where our DFT code's match a calculation with all the electrons."}, "notes": ["A Bader charge is not an oxidation state: in a salt it's usually smaller, and in an alloy it also counts how the atoms share the space.", "Our own script averages the atoms' charges, and gives any maximum of the density on a bond between two like atoms of a non-metal or metalloid to those atoms.", "The values leave out spin–orbit coupling.", "The remaining notes are on the crystal's structure and ground state.", "Nearly all the compounds of Ra from which the hull is built are copies of like elements' compounds, so a missing competing phase is likelier than usual.", "r²SCAN puts Cu's and Ag's filled d levels too high, so such a compound's gap is typically 0.8 to 1.5 eV too narrow, and can close."], "values": {"mean_charges_e": {"Ra": 1.55, "Cu": 0.5, "O": -1.28}, "mean_basin_volumes_Å3": {"Ra": 27.1, "Cu": 16.5, "O": 13.6}}, "structure": {"origin_choice": 2, "cell": {"a": 5.858, "c": 10.182}, "sites": [["Ra", "4a", 0, 0.75, 0.125], ["Cu", "8d", 0, 0, 0.5], ["O", "8e", 0, 0.25, 0.1431]], "relaxed_in": "r²SCAN", "starting_structure": "a guess, made by putting other elements into another crystal's structure, with its cell estimated from like compounds, by learned potentials and a fit to DFT's volumes"}, "ground_state": {"method": "r²SCAN", "program": "our DFT code", "energy_above_hull_meV_per_atom": 0, "magnetic_order": "none"}, "run_times": {"this_property": ["Our DFT code, r²SCAN single point with Bader charges (10 atoms, 245 k-points): 23 s on 4 vCPUs (Intel Xeon)."]}}